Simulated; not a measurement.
{"series": "Adsorption of the hydrides of Si, P, S and Cl on bare α-Al₂O₃(1-102)", "what_changes": "the element", "about": "These values are gathered from the members' own records, and the series may have further members that aren't given here. A pair of members is compared in the methods that have both. The methods disagree on it if two put it in opposite orders, each by more than any stated margin, and it's otherwise too close to tell if one is within that margin. Signs are counted likewise. A percentage is null where the mean size is within the margin. Agreement between methods doesn't show that they're right.", "quantities": [{"quantity": "adsorption energy, in eV", "methods_and_checks": ["Plane-wave PAW DFT, with one adsorbate in a periodic slab's cell. A learned potential proposed the poses, r²SCAN+rVV10 relaxed the best, and the other functionals took its lowest structure, which they relaxed again on metals and left as it was elsewhere, so another form may be lower in them. Each value is for the lowest structure found in which the adsorbate stays whole, counted from the clean slab and the free adsorbate, and is negative for binding. A member that reacted in every start, or in effect in its lowest structure, is missing. Reactions weren't searched for and no barrier was calculated, so a member with no remark on a lower product may be only metastable too. Members can also differ in their cell, as each one's coverage shows, and unlike surfaces in their slab's thickness and in how fully they're ended."], "members": [{"member": "SiH4", "note": "0.8 per nm²; Si bonded to the surface's O at 1.70 Å; its class is unchecked against measurements", "r²SCAN+rVV10": -0.9, "rev-vdW-DF2": -0.68, "RPBE-D3": -0.62, "HSE06-D3": -1.03, "ωB97M-V": -0.81}, {"member": "PH3", "note": "0.8 per nm²; P bonded to the surface's Al at 2.52 Å; its class is unchecked against measurements", "r²SCAN+rVV10": -0.89, "rev-vdW-DF2": -0.81, "RPBE-D3": -0.83, "HSE06-D3": -1.0, "ωB97M-V": -0.87}, {"member": "H2S", "note": "0.8 per nm²; S bonded to the surface's Al at 2.49 Å; the search also met a lower product of a reaction, at -1.40 eV in r²SCAN+rVV10; its class is unchecked against measurements", "r²SCAN+rVV10": -0.83, "rev-vdW-DF2": -0.76, "RPBE-D3": -0.75, "HSE06-D3": -0.89, "ωB97M-V": -0.81}, {"member": "HCl", "note": "0.8 per nm²; Cl bonded to the surface's Al at 2.55 Å; the search also met a lower product of a reaction, at -2.04 eV in r²SCAN+rVV10; its class is unchecked against measurements", "r²SCAN+rVV10": -0.56, "rev-vdW-DF2": -0.48, "RPBE-D3": -0.43, "HSE06-D3": -0.56, "ωB97M-V": -0.56}], "agreement": {"margin": 0.05, "all methods": {"on_each_member's_sign": {"agree": 4, "disagree": 0}, "on_each_pair's_order": {"agree": 3, "disagree": 1, "too_close_to_tell": 2}}, "rev-vdW-DF2 against r²SCAN+rVV10": {"on_each_member's_sign": {"agree": 4, "disagree": 0}, "on_each_pair's_order": {"agree": 3, "disagree": 1, "too_close_to_tell": 2}, "mean_difference": 0.112, "mean_absolute_difference_as_percent_of_the_mean_size": 14.2, "mean_absolute_difference_in_changes_between_members_as_percent_of_their_mean_size": 41.7}, "RPBE-D3 against r²SCAN+rVV10": {"on_each_member's_sign": {"agree": 4, "disagree": 0}, "on_each_pair's_order": {"agree": 4, "disagree": 1, "too_close_to_tell": 1}, "mean_difference": 0.138, "mean_absolute_difference_as_percent_of_the_mean_size": 17.3, "mean_absolute_difference_in_changes_between_members_as_percent_of_their_mean_size": 65.7}, "HSE06-D3 against r²SCAN+rVV10": {"on_each_member's_sign": {"agree": 4, "disagree": 0}, "on_each_pair's_order": {"agree": 5, "disagree": 0, "too_close_to_tell": 1}, "mean_difference": -0.075, "mean_absolute_difference_as_percent_of_the_mean_size": 9.4, "mean_absolute_difference_in_changes_between_members_as_percent_of_their_mean_size": 40.7}, "ωB97M-V against r²SCAN+rVV10": {"on_each_member's_sign": {"agree": 4, "disagree": 0}, "on_each_pair's_order": {"agree": 4, "disagree": 0, "too_close_to_tell": 2}, "mean_difference": 0.0325, "mean_absolute_difference_as_percent_of_the_mean_size": 4.1, "mean_absolute_difference_in_changes_between_members_as_percent_of_their_mean_size": 25.0}}}]}